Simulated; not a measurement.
{"property": "segregation of a dopant, solute or vacancy to a planar fault", "host": "Ge", "host_structure": "hexagonal-diamond", "fault": "I3 (T2) stacking fault on (0 0 0 1)", "guest": "S on a site of Ge, neutral", "series": ["Guests on sites of Ge at the I3 (T2) stacking fault on (0 0 0 1) in hexagonal-diamond Ge"], "definition": "A segregation energy is that of the cell with the guest at a site, less that with it at the reference, 11.9 Å from the fault's middle. A negative one means that the fault binds the guest. The record is for this charge alone, which needn't be the stable one.", "method": "r²SCAN in VASP 6.6.1, with plane waves and PAW, in a fixed periodic cell of 192 sites, in which the faults lie 26 Å apart and the guest 13.9 Å from its images. The learned potential PET-MAD, which knows no charge, relaxed 24 starts, with the guest or its neighbours pushed off each site. r²SCAN relaxed every atom, from each ideal site, and from six pushes of the guest or a neighbour, shaken and without symmetry. It took the PAW files Ge and S, and our own optimiser moved the atoms. Any Bader charges are critic2's, on VASP's grid, and any moments are within the PAW spheres. The plane waves had a cutoff of 350 eV, with Gaussian smearing of 0.01 eV, and energies are taken to zero width. The k-mesh was 2×2×1, shifted off Γ. Each final structure was run with and without spin, unless it had closed shells and a gap of over 0.4 eV, and the lower state kept. HSE06 and PBEsol repeated the main sites as single points on r²SCAN's structures, at 350 and 350 eV. The structures were scaled by 1.004 for PBEsol, which brings the pure host to that functional's own volume. HSE06 began from r²SCAN's spin, at the one k-point (¼, ¼, ¼) and with a coarser grid for the orbitals, and its energies add r²SCAN's change from those to its own mesh and grid. There is no spin–orbit coupling, and no vibration or temperature. Neighbours are listed out to 2.99 Å, or to 1.22 times the nearest one's distance if that is more. The clean fault's and the perfect crystal's values are from smaller cells, with their own meshes and cutoffs.", "known_errors": "No segregation energy has been checked against a measurement. Wider or longer cells moved ten guests' energies by 0.003 eV (3%) on average, and at most by 0.019. A search with about three times the starts, and harder shakes, changed one of 32 cases drawn at random by over 0.01 eV: an interstitial H, by 0.08. None of those guests had a lone pair. Any checks and tests that are quoted were made in another program, our DFT code, on like cells. On 33 cases in semiconductors, the two programs' segregation energies differed on average by 0.005 eV (2%) in r²SCAN and 0.004 (2%) in HSE06, and at most by 0.04 of 1.5 eV.", "doubts": ["Some of these results are doubtful; see the notes after them."], "segregation_energy_on_the_site_nearest_the_fault's_middle_eV": {"r2SCAN": 0.015, "HSE06": -0.11, "PBEsol": 0.103}, "agreement": "The methods disagree on the sign. They span 0.213, or 280% of their mean size.", "sites": [{"height_ang": -1.24, "segregation_energy_eV": {"r2SCAN": 0.015, "HSE06": -0.11, "PBEsol": 0.103}, "r2SCAN": {"without_the_guest": {"stacking": "hexagonal", "neighbours_ang": "3 Ge at 2.453, 1 Ge at 2.477"}, "neighbours_ang": "1 Ge at 2.365, 2 Ge at 2.401", "move_off_the_site_ang": 1.08, "bader_charge_e": -0.8, "gap_on_a_mesh_that_misses_the_band_edges_eV": 0.54}}, {"height_ang": -2.07, "segregation_energy_eV": {"r2SCAN": 0.05, "HSE06": 0.038, "PBEsol": 0.047}, "r2SCAN": {"without_the_guest": {"stacking": "cubic", "neighbours_ang": "4 Ge at 2.453"}, "neighbours_ang": "1 Ge at 2.513, 2 Ge at 2.553, 1 Ge at 2.562", "move_off_the_site_ang": 0.01, "bader_charge_e": -0.7, "gap_on_a_mesh_that_misses_the_band_edges_eV": 0.33}}, {"height_ang": -4.52, "segregation_energy_eV": {"r2SCAN": 0.073}, "r2SCAN": {"without_the_guest": {"stacking": "cubic", "neighbours_ang": "4 Ge at 2.453"}, "neighbours_ang": "1 Ge at 2.508, 1 Ge at 2.550, 2 Ge at 2.560", "move_off_the_site_ang": 0.01, "bader_charge_e": -0.6, "gap_on_a_mesh_that_misses_the_band_edges_eV": 0.31}}, {"height_ang": -5.35, "segregation_energy_eV": {"r2SCAN": 0.027}, "r2SCAN": {"without_the_guest": {"stacking": "hexagonal", "neighbours_ang": "3 Ge at 2.453, 1 Ge at 2.474"}, "neighbours_ang": "1 Ge at 2.360, 2 Ge at 2.401", "move_off_the_site_ang": 1.09, "bader_charge_e": -0.8, "gap_on_a_mesh_that_misses_the_band_edges_eV": 0.54}}, {"height_ang": -11.12, "segregation_energy_eV": {"r2SCAN": 0.001}, "r2SCAN": {"without_the_guest": {"stacking": "hexagonal", "neighbours_ang": "3 Ge at 2.454, 1 Ge at 2.472"}, "neighbours_ang": "2 Ge at 2.545, 1 Ge at 2.551, 1 Ge at 2.557", "move_off_the_site_ang": 0.01, "bader_charge_e": -0.7, "gap_on_a_mesh_that_misses_the_band_edges_eV": 0.3}}, {"height_ang": 11.95, "role": "the reference", "stands_at_eV": 0.0, "r2SCAN": {"without_the_guest": {"stacking": "hexagonal", "neighbours_ang": "3 Ge at 2.454, 1 Ge at 2.472"}, "neighbours_ang": "1 Ge at 2.543, 2 Ge at 2.548, 1 Ge at 2.557", "move_off_the_site_ang": 0.01, "bader_charge_e": -0.7, "gap_on_a_mesh_that_misses_the_band_edges_eV": 0.3}}], "change_in_the_fault's_energy_for_each_percent_of_those_sites_mJ_per_m2": {"about": "It's an estimate for dilute guests spread at random, with no segregation. One part sums the energies on the 8 atomic planes of Ge nearest the fault, and is uncertain by about 0.5, from the reference alone. The other is from the fault's own stress, as each per cent changes the lattice by +0.064%, taken as alike along all axes.", "r2SCAN": 3.2, "its_parts": {"from_the_sites": 3.8, "from_the_lattice": -0.6}}, "relaxation_volume_at_the_reference_from_the_cell's_pressure_r2SCAN_ang3": 4.4, "clean_fault_r2SCAN": {"energy_mJ_per_m2": -93.2, "expansion_along_the_normal_ang": -0.052, "volume_for_each_site_ang3": 22.84}, "perfect_crystal_r2SCAN": {"space_group": "P6_3/mmc (194)", "unstrained_cell_to_which_the_indices_refer": {"a_ang": 4.0, "b_ang": 4.0, "c_ang": 6.608, "alpha": 90.0, "beta": 90.0, "gamma": 120.0}, "bulk_modulus_at_fixed_shape_and_sites_GPa": 74, "unstrained_gap_on_its_own_denser_mesh_eV": 0.1}, "structures_r2SCAN": {"about": "The atoms are those nearest the guest, in Å from it, with z along the fault's normal.", "cell_ang": [[11.999, -6.927, 0.0], [0.0, 13.855, 0.0], [0.0, 0.0, 26.379]], "at_a_height_of_-1.24_ang": ["S 0.000 0.000 0.000", "Ge -0.793 -0.458 2.181", "Ge -0.807 1.908 -1.212", "Ge 1.250 -1.653 -1.212", "Ge -2.622 -1.514 -1.159", "Ge 1.193 3.050 -0.402", "Ge 3.238 -0.492 -0.403", "Ge -0.843 1.876 2.924", "Ge 1.204 -1.669 2.923", "Ge 1.162 2.992 2.070", "Ge 3.173 -0.490 2.070", "Ge 3.147 1.817 -1.236", "Ge 1.068 -3.968 -0.377", "Ge -2.902 2.908 -0.377", "Ge -0.897 1.734 -3.681", "Ge 1.053 -1.644 -3.681", "Ge -2.876 -1.661 2.806"], "at_the_reference": ["S 0.000 0.000 0.000", "Ge 2.072 1.195 -0.866", "Ge -2.077 1.195 -0.866", "Ge -0.002 -0.003 2.549", "Ge -0.002 -2.406 -0.868", "Ge 1.988 3.472 0.002", "Ge 4.002 -0.019 0.002", "Ge -4.010 -0.019 0.001", "Ge -2.001 3.475 0.001", "Ge -2.019 -3.471 0.001", "Ge 2.011 -3.476 0.001", "Ge 2.011 1.158 3.294", "Ge -2.020 1.158 3.292", "Ge -0.005 -2.331 3.291", "Ge 2.006 1.154 -3.316", "Ge -2.018 1.156 -3.317", "Ge -0.005 -2.333 -3.318", "Ge -0.006 -0.008 -4.128"]}, "notes_on_the_results": {"doubts": ["The lowest form found isn't the same at every site, so a lower one may have been missed at some."]}, "run_times": ["r²SCAN relaxation of the perfect crystal, in VASP (4 atoms): 275 s on 16 vCPUs (AMD EPYC).", "r²SCAN relaxation of a fault, with single points of it and of the perfect crystal, in VASP (16 atoms): 257 s on 32 vCPUs (AMD EPYC).", "a search of a guest's sites and forms on the learned potential PET-MAD (192 atoms): 122 s on 16 vCPUs (AMD EPYC).", "r²SCAN runs of the wide cell without a guest, in VASP, 2 runs (192 atoms): 523 to 2,757 s each on 32 vCPUs (AMD EPYC).", "r²SCAN relaxation and single point of a guest at one site, in VASP, 42 runs (192 atoms): 2,012 to 5,202 s each on 32 vCPUs (AMD EPYC, Intel Xeon).", "HSE06 single points on r²SCAN's structures, in VASP, 3 runs (192 atoms): 2,173 to 2,690 s each on 32 vCPUs (AMD EPYC).", "PBEsol search for the perfect crystal's volume, in VASP (4 atoms): 21 s on 16 vCPUs (AMD EPYC).", "PBEsol single points on r²SCAN's structures, in VASP, 3 runs (192 atoms): 789 to 1,123 s each on 32 vCPUs (AMD EPYC)."]}